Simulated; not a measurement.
{"material": "P-42₁m BaTe₃(001) on P4mm PbTiO₃(100)", "family": "junctions of semiconductors and insulators", "design": {"substrate": "PbTiO3", "film": "BaTe3", "fit": 1}, "method": "One abrupt interface between two stoichiometric slabs in vacuum, at 0 K, with the film strained to the substrate. Indices are on the axes of each space group's standard setting. Each crystal was relaxed beforehand in r²SCAN+rVV10 in VASP. The learned potential PET-MAD ranked its faces and endings, and with D3 chose the arrangement, and but for magnetic metals and some other magnets set the film's thinning and inner displacements and each slab's far face, which DFT holds as they are. r²SCAN+rVV10 in our DFT code (PAW, 480 eV, dipole correction) relaxed up to 6 Å on each side of the interface, and the same atoms of each slab alone, for up to three pairs of endings. The values are those of the pair with the highest work of separation less the cost of its two cuts, which is the potential's less what the bare slabs gain in DFT. Band edges are those of the unstrained bulk crystals in HSE06, plus any spin–orbit shift from r²SCAN in VASP, lined up by the atoms' potentials in each slab's middle, and followed to the interface along any field there.", "check_against_measurements": {"summary": "The valence offsets were compared with published measurements on 103 pairs, whatever face was measured, and the conduction offsets on 40, many of them derived from measured gaps. They were 0.91 and 0.93 eV off (root mean square). Half of the valence offsets were within 0.38 eV, but 19 missed by over 1 eV, and the worst by 3.9 eV. Sorted afterwards, those with a face that is said to be made neutral by a partly filled plane, or with a warning of a field, did no better than predicting no change, and those with a gap of over 6 eV were about 1.2 eV off. The work and the dipole are unchecked. About a fifth of the library was added after this comparison: most of its magnets, ordered alloys and semimetals, every crystal of over 24 atoms, and those with Pr, Nd or a noble gas.", "properties": {"valence offset": {"bar": "missed, with a mean error in a change of 0.92 eV, against a bar of 0.35 and 1.76 for predicting no change", "least_change_taken_as_resolved": "0.95 eV"}, "conduction offset": {"bar": "missed, with a mean error in a change of 0.70 eV, against a bar of 0.35 and 1.42 for predicting no change", "least_change_taken_as_resolved": "0.95 eV"}}}, "warnings": ["Nothing tests how far the two crystals would react in time, or whether this interface could be grown. Other faces, endings or oxygen contents can give very different values."], "caution": "Some of these results are doubtful; see the notes after them.", "substrate": {"formula": "PbTiO3", "space_group": "P4mm", "lattice_lengths_A": [3.895, 3.895, 4.133], "face": "(100)", "cells_in_the_ending": 1, "outer_planes_before_relaxing": "TiO₂, PbO at 1.9 Å", "on_the_relaxed_bare_face": "each element's outermost atom lies at a depth of 0.0 Å for O, 0.2 Å for Ti and 1.7 Å for Pb", "hse06_gap_eV": 2.86, "r2scan_rvv10_gap_without_spin_orbit_coupling_eV": 2.0, "spin_orbit_coupling_included": true, "bare_ionisation_energy_eV": 6.2, "bare_electron_affinity_eV": 3.34}, "film": {"formula": "BaTe3", "space_group": "P-42_1m", "lattice_lengths_A": [7.971, 7.971, 4.426], "face": "(001)", "cells_in_the_ending": 1, "outer_planes_before_relaxing": "Te₂, Te at 1.7 Å, Ba₂ at 2.2 Å, Te at 2.7 Å (the cut goes through a plane of Te₄, and leaves it partly filled, with Te₂)", "on_the_relaxed_bare_face": "each element's outermost atom lies at a depth of 0.0 Å for Te and 2.0 Å for Ba", "note": "The lattice lengths are the unstrained crystal's, and the bare levels the strained film's.", "hse06_gap_eV": 1.38, "r2scan_rvv10_gap_without_spin_orbit_coupling_eV": 1.07, "spin_orbit_coupling_included": true, "bare_ionisation_energy_eV": 6.1, "bare_electron_affinity_eV": 4.72}, "fit": "1 cell of BaTe₃(001) on 4 of PbTiO₃(100), with [100] along [010], in 64.4 Å² and 140 atoms; the film is strained by +3.7% and −2.3% in the plane and −0.1% along its normal", "values": {"valence_offset_eV": -0.51, "conduction_offset_eV": -1.99, "work_of_separation_J_per_m2": 0.28, "shortest_distance_across_A": 3.05, "interface_dipole_eV": -0.62, "alignment": "staggered (type II), with the lower conduction edge in BaTe₃ and the higher valence edge in PbTiO₃"}, "standard_errors": {}, "definitions": {"valence_offset_eV": "The film's valence edge less the substrate's.", "conduction_offset_eV": "The film's conduction edge less the substrate's.", "work_of_separation_J_per_m2": "The energy to part the interface into two relaxed slabs, with the film still strained.", "shortest_distance_across_A": "The shortest distance between an atom of the substrate and one of the film.", "interface_dipole_eV": "How far joining raises the film's levels against the substrate's, from where a common vacuum level puts them."}, "search": ["the learned potential PET-MAD, with D3's dispersion, relaxed 32 placings of 2 pairs of endings, and has a work of separation of 0.35 J/m² for this one", "PbTiO₃ ends, before relaxing and in one cell of its face, in TiO₂, PbO at 1.9 Å", "BaTe₃ ends, before relaxing and in one cell of its face, in Te₂, Te at 1.7 Å, Ba₂ at 2.2 Å, Te at 2.7 Å (the cut goes through a plane of Te₄, and leaves it partly filled, with Te₂)"], "other_endings": ["in the same DFT with PbTiO₃ ending in PbO, TiO₂ at 1.9 Å, which ranks 0.05 J/m² behind: valence offset −0.72 eV, conduction offset −2.20 eV, dipole +0.20 eV and work of separation 0.24 J/m², with a bare ionisation energy of 5.17 eV for PbTiO₃ and Te–O nearest across (its joined cell's furthest atom, of Te, moved 0.26 Å)"], "bonding": "shortest distance across 3.05 Å (Te–Ti, the film's atom first); contacts within 1.17 times their covalent radii and 0.7 Å of both atoms' shortest: Te–Ti 3.1 per nm² at 3.05 Å", "structure": {"cell_A": [[7.791, 0.0, 0.0], [0.0, 8.266, 0.0], [0.0, 0.0, 56.0]], "symbols": "Pb O Ti O O Pb O Ti O O Pb O Ti O O Pb O Ti O O Pb O Ti O O Pb O Ti O O Pb O Ti O O Pb O Ti O O Pb O Ti O O Pb O Ti O O Pb O Ti O O Pb O Ti O O Pb O Ti O O Pb O Ti O O Pb O Ti O O Pb O Ti O O Pb O Ti O O Pb O Ti O O Pb O Ti O O Pb O Ti O O Te Te Te Ba Ba Te Te Te Te Te Te Ba Ba Te Te Te Te Te Te Ba Ba Te Te Te Te Te Te Ba Ba Te Te Te Te Te Te Ba Ba Te Te Te", "substrate_atoms": 100, "positions_from_the_learned_potential_A": [[0.01, 8.09, 6.99], [1.95, 2.58, 6.98], [1.95, 2.21, 8.83], [1.94, 0.44, 8.84], [7.79, 2.58, 8.86], [0.01, 8.25, 10.86], [1.94, 2.56, 10.83], [1.95, 2.23, 12.77], [1.95, 0.44, 12.77], [0.0, 2.54, 12.77], [0.0, 0.02, 14.71], [1.95, 2.54, 14.71], [1.95, 2.23, 16.66], [1.95, 0.44, 16.66], [0.0, 2.54, 16.66], [0.0, 0.02, 18.61], [1.95, 2.54, 18.61], [1.96, 2.22, 20.56], [1.94, 0.46, 20.51], [0.01, 2.55, 20.53], [7.74, 0.06, 22.58], [1.94, 2.47, 22.53], [1.96, 2.17, 24.41], [1.97, 0.42, 24.5], [0.0, 2.48, 24.5], [0.01, 3.96, 6.99], [1.95, 6.71, 6.98], [1.95, 6.35, 8.83], [1.94, 4.57, 8.84], [7.79, 6.71, 8.86], [0.01, 4.12, 10.86], [1.94, 6.69, 10.83], [1.95, 6.36, 12.77], [1.95, 4.58, 12.77], [0.0, 6.68, 12.77], [0.0, 4.15, 14.71], [1.95, 6.68, 14.71], [1.95, 6.36, 16.66], [1.95, 4.58, 16.66], [0.0, 6.68, 16.66], [0.0, 4.15, 18.61], [1.95, 6.68, 18.61], [1.95, 6.37, 20.52], [1.95, 4.6, 20.56], [7.78, 6.69, 20.52], [0.07, 4.18, 22.65], [1.87, 6.7, 22.47], [1.95, 6.42, 24.27], [1.94, 4.64, 24.3], [7.78, 6.63, 24.52], [3.9, 8.09, 6.99], [5.84, 2.58, 6.98], [5.85, 2.21, 8.83], [5.84, 0.44, 8.84], [3.89, 2.58, 8.86], [3.9, 8.25, 10.86], [5.84, 2.56, 10.83], [5.84, 2.23, 12.77], [5.84, 0.44, 12.77], [3.9, 2.54, 12.77], [3.9, 0.02, 14.71], [5.84, 2.54, 14.71], [5.84, 2.23, 16.66], [5.84, 0.44, 16.66], [3.9, 2.54, 16.66], [3.9, 0.02, 18.61], [5.84, 2.54, 18.61], [5.84, 2.24, 20.53], [5.85, 0.47, 20.54], [3.9, 2.54, 20.53], [3.97, 0.06, 22.65], [5.87, 2.49, 22.49], [5.87, 2.23, 24.29], [5.83, 0.46, 24.39], [3.92, 2.5, 24.46], [3.9, 3.96, 6.99], [5.84, 6.71, 6.98], [5.85, 6.35, 8.83], [5.84, 4.57, 8.84], [3.89, 6.71, 8.86], [3.9, 4.12, 10.86], [5.84, 6.69, 10.83], [5.84, 6.36, 12.77], [5.84, 4.58, 12.77], [3.9, 6.68, 12.77], [3.9, 4.15, 14.71], [5.84, 6.68, 14.71], [5.84, 6.36, 16.66], [5.84, 4.58, 16.66], [3.9, 6.68, 16.66], [3.9, 4.15, 18.61], [5.84, 6.68, 18.61], [5.85, 6.34, 20.55], [5.84, 4.58, 20.53], [3.89, 6.68, 20.55], [3.87, 4.21, 22.72], [5.88, 6.65, 22.51], [5.89, 6.32, 24.4], [5.86, 4.56, 24.41], [3.86, 6.61, 24.36], [1.31, 7.17, 49.01], [6.1, 2.28, 49.02], [7.59, 0.59, 47.38], [3.69, 0.6, 46.98], [7.6, 4.73, 46.92], [3.71, 4.72, 46.18], [5.33, 6.45, 44.7], [2.06, 3.0, 44.71], [1.41, 7.16, 44.65], [5.99, 2.3, 44.66], [7.58, 0.6, 43.07], [3.7, 0.6, 42.51], [7.6, 4.72, 42.48], [3.7, 4.72, 41.92], [5.29, 6.39, 40.31], [2.1, 3.06, 40.31], [1.37, 7.17, 40.26], [6.03, 2.29, 40.27], [7.58, 0.6, 38.65], [3.7, 0.6, 38.09], [7.6, 4.72, 38.06], [3.7, 4.72, 37.5], [5.29, 6.39, 35.89], [2.1, 3.06, 35.89], [1.37, 7.17, 35.84], [6.03, 2.29, 35.85], [7.58, 0.6, 34.23], [3.7, 0.6, 33.67], [7.6, 4.72, 33.64], [3.7, 4.72, 33.08], [5.28, 6.42, 31.46], [2.1, 3.04, 31.47], [1.42, 7.15, 31.39], [5.96, 2.34, 31.47], [7.57, 0.63, 29.93], [3.69, 0.65, 29.3], [7.58, 4.7, 29.25], [3.77, 4.71, 28.55], [5.46, 6.64, 27.3], [1.96, 2.89, 27.28]], "relaxed_positions_A": [[0.01, 8.09, 6.99], [1.95, 2.58, 6.98], [1.95, 2.21, 8.83], [1.94, 0.44, 8.84], [7.79, 2.58, 8.86], [0.01, 8.25, 10.86], [1.94, 2.56, 10.83], [1.95, 2.23, 12.77], [1.95, 0.44, 12.77], [0.0, 2.54, 12.77], [0.0, 0.02, 14.71], [1.95, 2.54, 14.71], [1.95, 2.23, 16.66], [1.95, 0.44, 16.66], [0.0, 2.54, 16.66], [0.0, 0.02, 18.61], [1.95, 2.54, 18.61], [1.96, 2.23, 20.54], [1.94, 0.46, 20.53], [0.01, 2.54, 20.55], [7.77, 0.09, 22.48], [1.93, 2.46, 22.55], [1.97, 2.17, 24.38], [1.98, 0.42, 24.5], [0.01, 2.49, 24.57], [0.01, 3.96, 6.99], [1.95, 6.71, 6.98], [1.95, 6.35, 8.83], [1.94, 4.57, 8.84], [7.79, 6.71, 8.86], [0.01, 4.12, 10.86], [1.94, 6.69, 10.83], [1.95, 6.36, 12.77], [1.95, 4.58, 12.77], [0.0, 6.68, 12.77], [0.0, 4.15, 14.71], [1.95, 6.68, 14.71], [1.95, 6.36, 16.66], [1.95, 4.58, 16.66], [0.0, 6.68, 16.66], [0.0, 4.15, 18.61], [1.95, 6.68, 18.61], [1.96, 6.35, 20.51], [1.94, 4.59, 20.57], [7.79, 6.69, 20.53], [0.05, 4.18, 22.67], [1.86, 6.71, 22.47], [1.94, 6.44, 24.27], [1.95, 4.65, 24.3], [7.78, 6.64, 24.56], [3.9, 8.09, 6.99], [5.84, 2.58, 6.98], [5.85, 2.21, 8.83], [5.84, 0.44, 8.84], [3.89, 2.58, 8.86], [3.9, 8.25, 10.86], [5.84, 2.56, 10.83], [5.84, 2.23, 12.77], [5.84, 0.44, 12.77], [3.9, 2.54, 12.77], [3.9, 0.02, 14.71], [5.84, 2.54, 14.71], [5.84, 2.23, 16.66], [5.84, 0.44, 16.66], [3.9, 2.54, 16.66], [3.9, 0.02, 18.61], [5.84, 2.54, 18.61], [5.84, 2.24, 20.53], [5.86, 0.46, 20.55], [3.9, 2.52, 20.54], [3.94, 0.07, 22.62], [5.89, 2.46, 22.52], [5.87, 2.2, 24.32], [5.82, 0.44, 24.45], [3.93, 2.52, 24.49], [3.9, 3.96, 6.99], [5.84, 6.71, 6.98], [5.85, 6.35, 8.83], [5.84, 4.57, 8.84], [3.89, 6.71, 8.86], [3.9, 4.12, 10.86], [5.84, 6.69, 10.83], [5.84, 6.36, 12.77], [5.84, 4.58, 12.77], [3.9, 6.68, 12.77], [3.9, 4.15, 14.71], [5.84, 6.68, 14.71], [5.84, 6.36, 16.66], [5.84, 4.58, 16.66], [3.9, 6.68, 16.66], [3.9, 4.15, 18.61], [5.84, 6.68, 18.61], [5.84, 6.34, 20.53], [5.85, 4.58, 20.55], [3.9, 6.67, 20.58], [3.9, 4.25, 22.79], [5.9, 6.68, 22.51], [5.91, 6.37, 24.35], [5.85, 4.6, 24.39], [3.86, 6.61, 24.33], [1.28, 7.25, 49.11], [6.07, 2.36, 49.11], [7.56, 0.67, 47.47], [3.66, 0.69, 47.08], [7.56, 4.81, 47.02], [3.68, 4.8, 46.27], [5.3, 6.53, 44.79], [2.03, 3.08, 44.8], [1.38, 7.25, 44.74], [5.96, 2.38, 44.75], [7.55, 0.68, 43.16], [3.67, 0.68, 42.6], [7.57, 4.81, 42.58], [3.67, 4.8, 42.01], [5.26, 6.47, 40.4], [2.07, 3.14, 40.4], [1.34, 7.25, 40.35], [6.0, 2.37, 40.36], [7.55, 0.68, 38.74], [3.67, 0.68, 38.18], [7.57, 4.81, 38.15], [3.67, 4.8, 37.59], [5.26, 6.47, 35.98], [2.07, 3.14, 35.98], [1.34, 7.25, 35.93], [6.0, 2.37, 35.94], [7.55, 0.68, 34.32], [3.67, 0.68, 33.76], [7.57, 4.81, 33.73], [3.67, 4.8, 33.17], [5.23, 6.49, 31.58], [2.08, 3.14, 31.58], [1.39, 7.24, 31.47], [5.96, 2.37, 31.46], [7.57, 0.66, 29.96], [3.6, 0.75, 29.27], [7.53, 4.88, 29.25], [3.69, 4.77, 28.66], [5.27, 6.67, 27.32], [1.9, 3.09, 27.29]], "largest_force_eV_per_A": 0.046}, "notes_on_the_results": {"warnings": ["BaTe₃'s bare levels, and so the dipole, are those of its partly filled plane, and may be far from a real surface's. So may the line-up, where the crystals hardly bond."]}, "run_times": ["structure search with the learned potential PET-MAD and D3 (140 atoms): 457 s on 16 vCPUs (AMD EPYC).", "r²SCAN+rVV10 potentials and edges of a bulk crystal in our DFT code, 2 runs (5 to 8 atoms): 4 to 6 s each on 16 vCPUs (AMD EPYC).", "HSE06 band edges of a bulk crystal in our DFT code, 2 runs (5 to 8 atoms): 10 to 32 s each on 16 vCPUs (AMD EPYC, Intel Xeon).", "r²SCAN+rVV10 relaxation of a slab in our DFT code, 5 runs (40 to 140 atoms): 49 to 757 s each on 16 vCPUs (AMD EPYC, Intel Xeon).", "r²SCAN+rVV10 single point of a slab in our DFT code, 5 runs (40 to 140 atoms): 56 to 553 s each on 16 vCPUs (Intel Xeon)."]}